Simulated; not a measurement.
{"property": "energy of slip along a plane", "host": "GaN", "host_structure": "wurtzite", "slip": "slip by 1/3[1 -1 0 0] on (0 0 0 1), in the glide set", "condition": "2×10²⁰ free electrons per cm³", "series": ["The slip by 1/3[1 -1 0 0] on (0 0 0 1), in the glide set in wurtzite GaN, by free carriers"], "definition": "It's the generalised stacking-fault energy: the excess over the perfect crystal, for each unit of area, as the crystal above a plane slips on that below. Its highest value is the unstable fault energy, and isn't a dislocation's Peierls barrier. On the straight path the atoms and the cell relax only along the normal. No atom relaxes along the vector, and the plane keeps its smallest cell, so a lower route may exist. Where the plane has unlike gaps between its layers of atoms, the curve is for one of them, which the structure shows. The carriers have a uniform background of opposite charge in place of dopants, in the neutral crystal's lattice. The smearing weakens their binding, and a deep level can draw only on the carriers of this short cell.", "method": "r²SCAN, with plane waves and PAW, in a leaning periodic cell of 16 atoms with no vacuum, and one slip plane in its 21 Å. The learned potential PET-MAD mapped 77 shifts, up to 0.6 Å to either side of the straight path, in the unstrained neutral crystal. It found no route over 4% lower, and r²SCAN's top fell by under 2% when it was shaken and freed sideways. The plane waves faded out smoothly about a cutoff of 510 eV, with Gaussian smearing of 0.1 eV, and energies are taken to zero width. It was relaxed on 12×12×1 k-points, and its energy is on 25×25×2. The DFT code's search for lower electronic states ran on each final structure, and included magnetic ones. HSE06, PBEsol and LDA repeated the highest points and the end as single points on r²SCAN's structures, at 480, 480 and 480 eV. The structures were scaled by 1.000 for PBEsol and 0.991 for LDA, which brings the pure host to that functional's own volume. HSE06 took the coarser mesh, and its energies add r²SCAN's change from that to the finer one. There is no spin–orbit coupling, and no vibration or temperature. Neighbours are listed out to 2.37 Å, or to 1.22 times the nearest one's distance if that is more.", "known_errors": "The energy of slip hasn't been checked against measurements. Cells half as long again moved six curves' tops by 0.3% on average. A search on a wider grid, with about four times the points, found no lower unbroken path for any of 20 curves drawn at random. The effect of strain or of carriers hasn't been checked against measurements.", "geometry_r2SCAN": {"vector_in_the_printed_cells_ang": [0.0, 1.838, 0.0], "its_length_ang": 1.838, "gap_between_the_atomic_planes_ang": 0.639}, "straight_path": {"highest_energy_mJ_per_m2": {"r2SCAN": 1905, "HSE06": 1935, "PBEsol": 1829, "LDA": 1943}, "agreement": "The methods agree on the sign. They span 114, or 6% of their mean size.", "its_share_of_the_vector": 0.5, "steepest_slope_r2SCAN_GPa": 33.24, "curve_r2SCAN": {"share_of_the_vector": [0.1, 0.2, 0.3, 0.4, 0.5, 0.6, 0.7, 0.8, 0.9, 1.0], "energy_mJ_per_m2": [303, 890, 1430, 1782, 1905, 1795, 1456, 926, 347, 49.2], "restoring_stress_GPa": [28.19, 32.68, 24.96, 13.0, 0.37, -12.29, -24.32, -32.16, -27.86, 0.0], "expansion_along_the_normal_ang": [0.02, 0.08, 0.12, 0.16, 0.17, 0.16, 0.13, 0.08, 0.03, 0.01], "shortest_distance_across_the_plane_ang": ["N–Ga 1.88", "N–Ga 1.84", "N–Ga 1.81", "N–Ga 1.80", "N–Ga 1.80", "N–Ga 1.80", "N–Ga 1.81", "N–Ga 1.84", "N–Ga 1.88", "N–Ga 1.95"]}, "at_the_highest_point_r2SCAN": {"on_the_coarser_mesh_mJ_per_m2": 1905, "nearest_inequivalent_atoms": [{"element": "N", "height_ang": -2.99, "neighbours_ang": "1 Ga at 1.940, 3 Ga at 1.950", "bader_charge_e": -1.66}, {"element": "Ga", "height_ang": -2.34, "neighbours_ang": "1 N at 1.916, 3 N at 1.950", "bader_charge_e": 1.69}, {"element": "N", "height_ang": -0.42, "neighbours_ang": "2 Ga at 1.800, 1 Ga at 1.916", "bader_charge_e": -1.64}, {"element": "Ga", "height_ang": 0.42, "neighbours_ang": "2 N at 1.800, 1 N at 1.936", "bader_charge_e": 1.61}, {"element": "N", "height_ang": 2.36, "neighbours_ang": "1 Ga at 1.936, 3 Ga at 1.950", "bader_charge_e": -1.66}, {"element": "Ga", "height_ang": 3.01, "neighbours_ang": "1 N at 1.942, 3 N at 1.950", "bader_charge_e": 1.66}], "cell_ang": [[3.184, 0.0, 0.0], [1.592, 2.757, 0.0], [0.0, 0.919, 20.91]], "atoms_ang": ["Ga 1.592 0.919 0.315", "N 1.592 0.919 2.257", "Ga 3.184 1.838 2.910", "N 3.184 1.838 4.851", "Ga 1.592 0.919 5.505", "N 1.592 0.919 7.445", "Ga 3.184 1.838 8.097", "N 3.184 1.838 10.013", "Ga 1.592 1.838 10.853", "N 1.592 1.838 12.789", "Ga 3.184 2.757 13.441", "N 3.184 2.757 15.384", "Ga 1.592 1.838 16.036", "N 1.592 1.838 17.979", "Ga 3.184 2.757 18.631", "N 3.184 2.757 20.573"]}}, "energy_at_the_straight_path's_end_mJ_per_m2": {"r2SCAN": 49.2, "HSE06": 67.5, "PBEsol": 40.4, "LDA": 37.4}, "perfect_crystal_r2SCAN": {"space_group": "P6_3mc (186)", "unstrained_cell_to_which_the_indices_refer": {"a_ang": 3.184, "b_ang": 3.184, "c_ang": 5.184, "alpha": 90.0, "beta": 90.0, "gamma": 120.0}, "bulk_modulus_at_fixed_shape_and_sites_GPa": 197, "unstrained_gap_eV": 2.37, "atoms": [{"element": "Ga", "neighbours_ang": "3 N at 1.946, 1 N at 1.953", "bader_charge_e": 1.67}, {"element": "N", "neighbours_ang": "3 Ga at 1.946, 1 Ga at 1.953", "bader_charge_e": -1.67}]}, "run_times": ["r²SCAN relaxation of the perfect crystal, in the DFT code (4 atoms): 12 s on 8 vCPUs (AMD EPYC).", "a search of paths of slip on the learned potential PET-MAD (12 atoms): 25 s on 16 vCPUs (AMD EPYC).", "r²SCAN single points of the perfect crystal, in the DFT code (16 atoms): 38 s on 8 vCPUs (AMD EPYC).", "r²SCAN relaxations and single points along a slip, in the DFT code, 2 runs (16 atoms): 140 to 676 s each on 16 vCPUs (AMD EPYC).", "HSE06 single points on r²SCAN's structures, in the DFT code (16 atoms): 218 s on 16 vCPUs (AMD EPYC).", "PBEsol search for the perfect crystal's volume, in the DFT code (4 atoms): 4 s on 8 vCPUs (AMD EPYC).", "PBEsol single points on r²SCAN's structures, in the DFT code (16 atoms): 69 s on 16 vCPUs (AMD EPYC).", "LDA search for the perfect crystal's volume, in the DFT code (4 atoms): 4 s on 8 vCPUs (AMD EPYC).", "LDA single points on r²SCAN's structures, in the DFT code (16 atoms): 69 s on 16 vCPUs (AMD EPYC)."]}